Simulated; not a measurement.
{"formula": "YMg5Pt", "space_group": "Cmcm", "property": "Bader charges", "method": {"name": "r²SCAN, with Bader's analysis of the density", "program": "our DFT code", "known_error": "In our tests on over 100 crystals, our DFT code's and VASP's mean charges of an element differed by 0.01 e in the median, and by about 0.3 e at most, in perchlorates, where our DFT code's match a calculation with all the electrons."}, "notes": ["Sites are numbered by element in the order of the structure's list, and are given only where an element's atoms differ by 0.05 e or more.", "A Bader charge is not an oxidation state: in a salt it's usually smaller, and in an alloy it also counts how the atoms share the space.", "Our own script averages the atoms' charges, and gives any maximum of the density on a bond between two like atoms of a non-metal or metalloid to those atoms.", "Electrons between the atoms, as in an electride, count as an atom's unless the density has a maximum there.", "The values leave out spin–orbit coupling."], "structure": {"cell": {"a": 4.418, "b": 10.046, "c": 13.84}, "sites": [["Y", "4c", 0, 0.1125, 0.25], ["Mg", "4a", 0, 0, 0], ["Mg", "8f", 0, 0.2954, 0.5749], ["Mg", "8f", 0, 0.4024, 0.1415], ["Pt", "4c", 0, 0.8216, 0.25]], "relaxed_in": "r²SCAN", "starting_structure": "a guess, made by putting other elements into another crystal's structure, and relaxing or resizing it with learned potentials"}, "values": {"mean_charges_e": {"Y": 1.54, "Mg": 0.52, "Pt": -4.13}, "charges_of_unlike_sites_e": {"Mg1": -0.15, "Mg2": 0.27, "Mg3": 1.1}, "mean_basin_volumes_Å3": {"Y": 18.4, "Mg": 17.2, "Pt": 49.3}}, "ground_state": {"method": "r²SCAN", "program": "our DFT code", "energy_above_hull_meV_per_atom": 3, "magnetic_order": "none"}, "run_times": {"this_property": ["Our DFT code, r²SCAN single point with Bader charges (14 atoms, 288 k-points): 13 s on 16 vCPUs (AMD EPYC)."]}}